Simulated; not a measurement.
{"series": "Adsorption of the radicals CH3, NH2, OH and F on bare bixbyite In₂O₃(111)", "what_changes": "the element", "about": "These values are gathered from the members' own records, and the series may have further members that aren't given here. A pair of members is compared in the methods that have both. The methods disagree on it if two put it in opposite orders, each by more than any stated margin, and it's otherwise too close to tell if one is within that margin. Signs are counted likewise. A percentage is null where the mean size is within the margin. Agreement between methods doesn't show that they're right.", "quantities": [{"quantity": "adsorption energy, in eV", "methods_and_checks": ["Plane-wave PAW DFT, with one adsorbate in a periodic slab's cell. A learned potential proposed the poses, r²SCAN+rVV10 relaxed the best, and the other functionals took its lowest structure, which they relaxed again on metals and left as it was elsewhere, so another form may be lower in them. Each value is for the lowest structure found in which the adsorbate stays whole, counted from the clean slab and the free adsorbate, and is negative for binding. A member that reacted in every start, or in effect in its lowest structure, is missing. Reactions weren't searched for and no barrier was calculated, so a member with no remark on a lower product may be only metastable too. Members can also differ in their cell, as each one's coverage shows, and unlike surfaces in their slab's thickness and in how fully they're ended."], "members": [{"member": "NH2", "note": "0.6 per nm²; N bonded to the surface's O at 1.43 Å, with 1 In–O bond of the slab opened; on a denser k-mesh than usual; this state may have a partly filled band, so its energy may depend more than usual on the coverage; its class is unchecked against measurements; its own record has a doubt", "r²SCAN+rVV10": -1.44, "rev-vdW-DF2": -1.79, "RPBE-D3": -1.38}, {"member": "OH", "note": "0.6 per nm²; O bonded to the surface's In at 2.23 Å; its class is unchecked against measurements", "r²SCAN+rVV10": -1.84, "rev-vdW-DF2": -1.8, "RPBE-D3": -1.54, "HSE06-D3": -1.57, "ωB97M-V": -1.69}, {"member": "F", "note": "0.6 per nm²; F bonded to the surface's In at 2.22 Å; its class is unchecked against measurements", "r²SCAN+rVV10": -2.92, "rev-vdW-DF2": -2.91, "RPBE-D3": -2.61, "HSE06-D3": -2.56, "ωB97M-V": -2.68}], "agreement": {"margin": 0.05, "all methods": {"on_each_member's_sign": {"agree": 3, "disagree": 0}, "on_each_pair's_order": {"agree": 2, "disagree": 0, "too_close_to_tell": 1}}, "rev-vdW-DF2 against r²SCAN+rVV10": {"on_each_member's_sign": {"agree": 3, "disagree": 0}, "on_each_pair's_order": {"agree": 2, "disagree": 0, "too_close_to_tell": 1}, "mean_difference": -0.1, "mean_absolute_difference_as_percent_of_the_mean_size": 6.5, "mean_absolute_difference_in_changes_between_members_as_percent_of_their_mean_size": 26.4}, "RPBE-D3 against r²SCAN+rVV10": {"on_each_member's_sign": {"agree": 3, "disagree": 0}, "on_each_pair's_order": {"agree": 3, "disagree": 0}, "mean_difference": 0.223, "mean_absolute_difference_as_percent_of_the_mean_size": 10.8, "mean_absolute_difference_in_changes_between_members_as_percent_of_their_mean_size": 16.9}, "HSE06-D3 against r²SCAN+rVV10": {"on_each_member's_sign": {"agree": 2, "disagree": 0}, "on_each_pair's_order": {"agree": 1, "disagree": 0}, "mean_difference": 0.315, "mean_absolute_difference_as_percent_of_the_mean_size": 13.2, "mean_absolute_difference_in_changes_between_members_as_percent_of_their_mean_size": 8.3}, "ωB97M-V against r²SCAN+rVV10": {"on_each_member's_sign": {"agree": 2, "disagree": 0}, "on_each_pair's_order": {"agree": 1, "disagree": 0}, "mean_difference": 0.195, "mean_absolute_difference_as_percent_of_the_mean_size": 8.2, "mean_absolute_difference_in_changes_between_members_as_percent_of_their_mean_size": 8.3}}}]}